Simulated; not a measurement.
{"series": "Selective deposition: AlMe₃ [trimethylaluminium] on a layer of SiMe₃(NMe₂) [(dimethylamino)trimethylsilane] on each surface", "what_changes": "the surface", "about": "These values are gathered from the members' own records, and the series may have further members that aren't given here. A pair of members is compared in the methods that have both. The methods disagree on it if two put it in opposite orders, each by more than any stated margin, and it's otherwise too close to tell if one is within that margin. Signs are counted likewise. A percentage is null where the mean size is within the margin. Agreement between methods doesn't show that they're right.", "quantities": [{"quantity": "the whole precursor's adsorption energy on the full layer, in eV", "methods_and_checks": ["Plane-wave PAW DFT on slabs in the DFT code. Learned potentials proposed the structures, r²SCAN+rVV10 converged them, and any other method is a single point on those. Energies have no zero-point terms. Each member has the fastest of its searched reactions, by transition-state theory at 250 °C and 10 Pa, so the sort can change along the series. A product can fall back until its by-product leaves, or until a further step uses it up, which is assumed to take a second. An H atom that splits off an arriving molecule on a metal is assumed not to return. The layer is one packing in a small periodic cell, on an ideal slab, and a missing molecule repeats in every cell. A real layer has a range of gaps, and boundaries and dirt, and can spread aside to make room. A co-reactant can also change it, as by hydrolysing a silane's remaining ligands. So these numbers don't say whether a real film grows. No barrier in a layer has been checked against a measurement. Forty cases on layers were searched again, from another seed and with twice the effort. In r²SCAN+rVV10, 76 bound states moved by 0.06 eV on average (5% of the binding), and three were lower by 0.2 to 0.9 eV. 126 reactions' tops moved by 0.15 eV (13% of their mean distance from the gas's level): 12 were lower by 0.2 to 1.3 eV, and 14 higher by 0.2 to 1.0. So the fastest rate at 250 °C moved over a hundredfold on 17 of 75 faces. Both searches share their potentials and their rules for sites, and can miss the same path. These are calculated steps on ideal slabs, and no forecast of whether or where a film grows, even where the methods agree. A rule that we built on such steps called 22 of 50 published cases of selective deposition rightly (44%), where always saying “no selectivity” gets 25."], "members": [{"member": "amorphous Al₂O₃ with 7.2 OH per nm²", "r²SCAN+rVV10": -0.9, "rev-vdW-DF2": -0.65, "optB88-vdW": -0.89, "HSE06-D3(BJ)": -0.85, "ωB97M-V": -1.03}, {"member": "amorphous SiO₂ with 4.1 OH per nm²", "r²SCAN+rVV10": -0.56, "rev-vdW-DF2": -0.47, "optB88-vdW": -0.68, "HSE06-D3(BJ)": -0.61, "ωB97M-V": -0.62}]}, {"quantity": "the energy of the fastest reaction's top on the full layer, from the reactants, in eV", "methods_and_checks": ["Plane-wave PAW DFT on slabs in the DFT code. Learned potentials proposed the structures, r²SCAN+rVV10 converged them, and any other method is a single point on those. Energies have no zero-point terms. Each member has the fastest of its searched reactions, by transition-state theory at 250 °C and 10 Pa, so the sort can change along the series. A product can fall back until its by-product leaves, or until a further step uses it up, which is assumed to take a second. An H atom that splits off an arriving molecule on a metal is assumed not to return. The layer is one packing in a small periodic cell, on an ideal slab, and a missing molecule repeats in every cell. A real layer has a range of gaps, and boundaries and dirt, and can spread aside to make room. A co-reactant can also change it, as by hydrolysing a silane's remaining ligands. So these numbers don't say whether a real film grows. No barrier in a layer has been checked against a measurement. Forty cases on layers were searched again, from another seed and with twice the effort. In r²SCAN+rVV10, 76 bound states moved by 0.06 eV on average (5% of the binding), and three were lower by 0.2 to 0.9 eV. 126 reactions' tops moved by 0.15 eV (13% of their mean distance from the gas's level): 12 were lower by 0.2 to 1.3 eV, and 14 higher by 0.2 to 1.0. So the fastest rate at 250 °C moved over a hundredfold on 17 of 75 faces. Both searches share their potentials and their rules for sites, and can miss the same path. These are calculated steps on ideal slabs, and no forecast of whether or where a film grows, even where the methods agree. A rule that we built on such steps called 22 of 50 published cases of selective deposition rightly (44%), where always saying “no selectivity” gets 25."], "members": [{"member": "amorphous Al₂O₃ with 7.2 OH per nm²", "note": "O–H* + AlMe₃ → O–AlMe₂* + CH₄.", "r²SCAN+rVV10": -0.33, "rev-vdW-DF2": -0.15, "optB88-vdW": -0.37, "HSE06-D3(BJ)": -0.28, "ωB97M-V": -0.28}, {"member": "amorphous SiO₂ with 4.1 OH per nm²", "note": "O–H* + AlMe₃ → O–AlMe₂* + CH₄.", "r²SCAN+rVV10": 0.43, "rev-vdW-DF2": 0.71, "optB88-vdW": 0.49, "HSE06-D3(BJ)": 0.59, "ωB97M-V": 0.43}]}, {"quantity": "the whole precursor's adsorption energy on the layer with one molecule missing, in eV", "methods_and_checks": ["Plane-wave PAW DFT on slabs in the DFT code. Learned potentials proposed the structures, r²SCAN+rVV10 converged them, and any other method is a single point on those. Energies have no zero-point terms. Each member has the fastest of its searched reactions, by transition-state theory at 250 °C and 10 Pa, so the sort can change along the series. A product can fall back until its by-product leaves, or until a further step uses it up, which is assumed to take a second. An H atom that splits off an arriving molecule on a metal is assumed not to return. The layer is one packing in a small periodic cell, on an ideal slab, and a missing molecule repeats in every cell. A real layer has a range of gaps, and boundaries and dirt, and can spread aside to make room. A co-reactant can also change it, as by hydrolysing a silane's remaining ligands. So these numbers don't say whether a real film grows. No barrier in a layer has been checked against a measurement. Forty cases on layers were searched again, from another seed and with twice the effort. In r²SCAN+rVV10, 76 bound states moved by 0.06 eV on average (5% of the binding), and three were lower by 0.2 to 0.9 eV. 126 reactions' tops moved by 0.15 eV (13% of their mean distance from the gas's level): 12 were lower by 0.2 to 1.3 eV, and 14 higher by 0.2 to 1.0. So the fastest rate at 250 °C moved over a hundredfold on 17 of 75 faces. Both searches share their potentials and their rules for sites, and can miss the same path. These are calculated steps on ideal slabs, and no forecast of whether or where a film grows, even where the methods agree. A rule that we built on such steps called 22 of 50 published cases of selective deposition rightly (44%), where always saying “no selectivity” gets 25."], "members": [{"member": "amorphous Al₂O₃ with 7.2 OH per nm²", "r²SCAN+rVV10": -1.8, "rev-vdW-DF2": -1.58, "optB88-vdW": -1.84, "HSE06-D3(BJ)": -1.83, "ωB97M-V": -1.82}, {"member": "amorphous SiO₂ with 4.1 OH per nm²", "r²SCAN+rVV10": -0.96, "rev-vdW-DF2": -0.78, "optB88-vdW": -0.99, "HSE06-D3(BJ)": -0.95, "ωB97M-V": -0.97}]}, {"quantity": "the energy of the fastest reaction's top on the layer with one molecule missing, from the reactants, in eV", "methods_and_checks": ["Plane-wave PAW DFT on slabs in the DFT code. Learned potentials proposed the structures, r²SCAN+rVV10 converged them, and any other method is a single point on those. Energies have no zero-point terms. Each member has the fastest of its searched reactions, by transition-state theory at 250 °C and 10 Pa, so the sort can change along the series. A product can fall back until its by-product leaves, or until a further step uses it up, which is assumed to take a second. An H atom that splits off an arriving molecule on a metal is assumed not to return. The layer is one packing in a small periodic cell, on an ideal slab, and a missing molecule repeats in every cell. A real layer has a range of gaps, and boundaries and dirt, and can spread aside to make room. A co-reactant can also change it, as by hydrolysing a silane's remaining ligands. So these numbers don't say whether a real film grows. No barrier in a layer has been checked against a measurement. Forty cases on layers were searched again, from another seed and with twice the effort. In r²SCAN+rVV10, 76 bound states moved by 0.06 eV on average (5% of the binding), and three were lower by 0.2 to 0.9 eV. 126 reactions' tops moved by 0.15 eV (13% of their mean distance from the gas's level): 12 were lower by 0.2 to 1.3 eV, and 14 higher by 0.2 to 1.0. So the fastest rate at 250 °C moved over a hundredfold on 17 of 75 faces. Both searches share their potentials and their rules for sites, and can miss the same path. These are calculated steps on ideal slabs, and no forecast of whether or where a film grows, even where the methods agree. A rule that we built on such steps called 22 of 50 published cases of selective deposition rightly (44%), where always saying “no selectivity” gets 25."], "members": [{"member": "amorphous Al₂O₃ with 7.2 OH per nm²", "note": "O–H* + AlMe₃ → O–AlMe₂* + CH₄. Somewhere on its path other bonds changed too, or an inhibitor was pushed up.", "r²SCAN+rVV10": -1.63, "rev-vdW-DF2": -1.39, "optB88-vdW": -1.64, "HSE06-D3(BJ)": -1.55, "ωB97M-V": -1.52}, {"member": "amorphous SiO₂ with 4.1 OH per nm²", "note": "O–H* + AlMe₃ → O–AlMe₂* + CH₄.", "r²SCAN+rVV10": -0.33, "rev-vdW-DF2": -0.11, "optB88-vdW": -0.33, "HSE06-D3(BJ)": -0.22, "ωB97M-V": -0.26}]}]}